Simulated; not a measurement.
{"subject": "Diffusion of Hf along the Σ5 (310)[001] symmetric tilt boundary of Rh (fcc)", "series": ["Solutes and the host's own atoms diffusing along the Σ5 (310)[001] symmetric tilt boundary of Rh (fcc), in which the moving element changes", "Diffusion of Hf along grain boundaries of Rh (fcc), in which the boundary changes", "Diffusion of Hf along the Σ5 (310)[001] symmetric tilt boundary of metals, in which the host changes"], "method": "Plane-wave PAW r²SCAN in our DFT code, at a cutoff of 450 eV, with no spin–orbit coupling, zero-point energy, tunnelling or entropy. The periodic cell has 152 sites and one defect, 9.7 Å from its images. Its size is fixed, as are the atoms at its second boundary, 11.8 Å away. The perfect crystal's cell has 108 sites, and meshes that are about as dense. A learned potential proposed the defect's forms and the hops between them, some of several atoms at once, within about 4.5 Å of the boundary. An optimiser of ours then relaxed on r²SCAN's forces the forms that might be lowest, and the forms and saddles of the lowest routes, aiming at 0.03 eV/Å, on 4 k-points and with a Gaussian smearing of 0.25 eV. Those runs had no spin. It passed by those of the host's hops that the potential, corrected by the case's DFT results, put about 0.3 eV or more under their route's top. Hops in which atoms pass from site to site in a ring round the cell were left out. Each relaxed hop was traced from end to end, in steps that move no atom by more than about 1 Å, so a short one may have no points but its ends and its top. No frequencies were calculated. Each energy is a single point on 28 k-points, with a search for lower electronic states, extrapolated from a smearing of 0.15 eV. There the program solves a few k-points and interpolates to the rest, and the search's trials take a coarser mesh. The other methods are such single points on r²SCAN's deciding structures, on 28 k-points, scaled to their own volume of Rh: PBEsol (360 eV, lengths × 0.9943) and RPBE (360 eV, lengths × 1.0142). Lengths, charges and moments are r²SCAN's. A route is a chain of hops that carries Hf on without end, at least partly along the named direction, and its migration barrier is its highest point over that defect's lowest form. A guest and its vacancy or extra atom travel together, within about half the cell's width, so routes on which they part are left out. Each activation energy counts from the lowest state in its own cell, so where the boundary binds the mover it can have a higher one than the crystal and still carry more. An activation energy adds the cost of forming that defect from the lowest state of Hf in the same cell, with the host's atoms taken from or given to the perfect crystal.", "known_errors": "In random cases without a gap, a second search, twice as hard and on another potential, changed the easiest direction's value by 0.03 eV on average (2% of the mean value), and by over 0.1 eV in 4 of 32, and the other direction's by 0.02 eV on average (1% of the mean value), and by over 0.1 eV in 3 of 32. In tests, mostly of metals' grain boundaries, a new search in a cell of about twice the area changed the easiest direction's value by 0.15 eV on average (8% of the mean value), and by over 0.1 eV in 7 of 12, and the other direction's by 0.13 eV on average (6% of the mean value), and by over 0.1 eV in 3 of 11. One ordered boundary or interface at 0 K isn't a real one, which is more disordered and has many routes.", "lab_check": "This sort missed its lab check, of activation energies in metals. Differences between guests in one metal were off by 0.41 eV, or 148% of their measured size. Differences between metals' self-diffusion were off by 0.50 eV, or 54% of their measured size. Most guests' measurements are of the triple product, which includes segregation, and were compared with the route's top over the guest in the perfect crystal. The median of three of our higher-energy boundaries stood for a polycrystal. Each was taken in its easiest direction, though a real polycrystal needs the harder ones too.", "clean_boundary": {"method": "r²SCAN", "crystal": "fcc", "sigma": 5, "disorientation_deg": 36.87, "energy_J_m2": 1.458, "excess_volume_A": 0.35, "work_of_separation_J_m2": 4.14, "roomiest_hole_radius_A": 2.08, "roomiest_hole_radius_in_the_bulk_A": 1.9, "repeat_in_coincidence_cells": 1, "found_by": "A search of 3,467 trials on interatomic potentials, ranked by the learned PET-MAD, varied the grains' slide, the boundary's number of atoms and its repeat, at the crystal's composition. r²SCAN relaxed the lowest candidates, and this is the lowest of those that ended soundly, or the simplest that ties with it."}, "doubts": ["Some of these results are doubtful; see the notes after them."], "in_the_perfect_crystal": [{"defect": "Hf on a site", "searched": {"PET-MAD": {"starts": 5, "forms": 1}, "r²SCAN": {"forms": 1}}, "forms": [{"form": "A", "Hf": {"neighbours_A": {"Rh": [2.71, 2.71, 2.72, 2.72, 2.72, 2.72, 2.72, 2.72, 2.72, 2.72, 2.72, 2.72]}, "next_atom_beyond_those_A": 3.79, "Voronoi_volume_A3": 14.2, "from_the_nearest_Rh_site_A": 0.0, "Bader_charge_e": 1.77}, "over_the_lowest_form_eV": {"r²SCAN": 0.0}}], "lowest_form_over_the_lowest_state_of_Hf_here_eV": {"r²SCAN": 0.0, "PBEsol": 0.0, "RPBE": 0.0}}, {"defect": "Hf in place of Rh, with one Rh vacancy", "searched": {"PET-MAD": {"starts": 20, "forms": 5, "paths": 14}, "r²SCAN": {"forms": 3, "paths": 2, "further_tops_looked_at": 1}}, "forms": [{"form": "A", "Hf": {"neighbours_A": {"Rh": [2.7, 2.7, 2.7, 2.7, 2.72, 2.72, 2.73, 2.73, 2.73, 2.73, 2.74, 2.77]}, "next_atom_beyond_those_A": 3.75, "Voronoi_volume_A3": 14.3, "from_the_nearest_Rh_site_A": 0.05, "Bader_charge_e": 1.78}, "emptiest_Rh_site_before_it_was_emptied": {"neighbours_A": {"Rh": [2.69, 2.69, 2.69, 2.69, 2.69, 2.69, 2.69, 2.69, 2.69, 2.69, 2.69, 2.69]}, "next_atom_beyond_those_A": 3.8, "Voronoi_volume_A3": 13.7}, "nearest_atom_to_that_site_now_A": 2.58, "Hf_to_that_A": 5.32, "over_the_lowest_form_eV": {"r²SCAN": 0.0}}, {"form": "B", "Hf": {"neighbours_A": {"Rh": [2.66, 2.66, 2.66, 2.66, 2.71, 2.71, 2.77, 2.77, 2.77, 2.77, 2.83]}, "next_atom_beyond_those_A": 3.64, "Voronoi_volume_A3": 15.5, "from_the_nearest_Rh_site_A": 0.15, "Bader_charge_e": 1.78}, "emptiest_Rh_site_before_it_was_emptied": {"neighbours_A": {"Rh": [2.69, 2.69, 2.69, 2.69, 2.69, 2.69, 2.69, 2.69, 2.69, 2.69, 2.69, 2.69]}, "next_atom_beyond_those_A": 3.8, "Voronoi_volume_A3": 13.7}, "nearest_atom_to_that_site_now_A": 2.54, "Hf_to_that_A": 2.54, "over_the_lowest_form_eV": {"r²SCAN": 0.06}}, {"form": "C", "Hf": {"neighbours_A": {"Rh": [2.71, 2.71, 2.71, 2.71, 2.71, 2.72, 2.72, 2.72, 2.72, 2.72, 2.73, 2.74]}, "next_atom_beyond_those_A": 3.78, "Voronoi_volume_A3": 14.2, "from_the_nearest_Rh_site_A": 0.01, "Bader_charge_e": 1.77}, "emptiest_Rh_site_before_it_was_emptied": {"neighbours_A": {"Rh": [2.69, 2.69, 2.69, 2.69, 2.69, 2.69, 2.69, 2.69, 2.69, 2.69, 2.69, 2.69]}, "next_atom_beyond_those_A": 3.8, "Voronoi_volume_A3": 13.7}, "nearest_atom_to_that_site_now_A": 2.63, "Hf_to_that_A": 4.65, "over_the_lowest_form_eV": {"r²SCAN": 0.19}}], "lowest_form_over_the_lowest_state_of_Hf_here_eV": {"r²SCAN": 1.67, "PBEsol": 1.91, "RPBE": 1.57}, "main_hops": [{"hop": 1, "between_forms": ["B", "B"], "atoms_that_move_A": [["Hf", 2.39]], "Hf_at_the_top": {"neighbours_A": {"Rh": [2.49, 2.49, 2.49, 2.49, 2.95, 2.95, 2.95, 2.96]}, "next_atom_beyond_those_A": 3.52, "Voronoi_volume_A3": 17.6, "Bader_charge_e": 1.8}, "top_over_its_two_ends_eV": {"r²SCAN": [1.15, 1.15]}, "top_over_the_lowest_form_eV": {"r²SCAN": 1.21}}, {"hop": 2, "between_forms": ["B", "C"], "atoms_that_move_A": [["Rh", 2.59]], "Rh_at_the_top": {"neighbours_A": {"Rh": [2.46, 2.46, 2.47, 2.48]}, "next_atom_beyond_those_A": 2.86, "Voronoi_volume_A3": 17.2, "Bader_charge_e": 0.03}, "top_over_its_two_ends_eV": {"r²SCAN": [1.82, 1.69]}, "top_over_the_lowest_form_eV": {"r²SCAN": 1.88}}], "lowest_route_in_any_direction": {"hops_in_a_repeat": 7, "repeat_A": 2.69, "highest_hop": 2, "migration_barrier_eV": {"r²SCAN": 1.88, "PBEsol": 1.96, "RPBE": 1.71}}}, {"defect": "Hf as an interstitial, or on a site beside an interstitial Rh atom", "not_calculated": "The learned potential put this defect's forms, and any routes that it found, over 1 eV above another's."}], "at_the_boundary": [{"defect": "Hf on a site", "searched": {"PET-MAD": {"starts": 23, "forms": 7}, "r²SCAN": {"forms": 1}}, "forms": [{"form": "A", "Hf": {"height_A": 0.67, "neighbours_A": {"Rh": [2.72, 2.72, 2.73, 2.73, 2.84, 2.91, 2.91, 2.92, 2.92, 3.03, 3.06, 3.21, 3.21, 3.24]}, "next_atom_beyond_those_A": 3.64, "Voronoi_volume_A3": 17.0, "from_the_nearest_Rh_site_A": 0.36, "Bader_charge_e": 1.85}, "over_the_lowest_form_eV": {"r²SCAN": 0.0}}], "lowest_form_over_the_lowest_state_of_Hf_here_eV": {"r²SCAN": 0.0, "PBEsol": 0.0, "RPBE": 0.0}}, {"defect": "Hf in place of Rh, with one Rh vacancy", "searched": {"PET-MAD": {"starts": 167, "forms": 138, "paths": 474}, "r²SCAN": {"forms": 16, "paths": 9, "further_tops_looked_at": 19}}, "forms": [{"form": "A", "Hf": {"height_A": 0.59, "neighbours_A": {"Rh": [2.69, 2.72, 2.73, 2.81, 2.86, 2.88, 2.89, 2.92, 2.99, 3.06, 3.07, 3.08, 3.33, 3.37]}, "next_atom_beyond_those_A": 3.64, "Voronoi_volume_A3": 17.3, "from_the_nearest_Rh_site_A": 0.44, "Bader_charge_e": 1.86}, "emptiest_Rh_site_before_it_was_emptied": {"height_A": 0.58, "neighbours_A": {"Rh": [2.45, 2.59, 2.59, 2.6, 2.61, 2.7, 2.7, 2.72, 2.72]}, "next_atom_beyond_those_A": 3.22, "Voronoi_volume_A3": 14.4}, "nearest_atom_to_that_site_now_A": 2.21, "Hf_to_that_A": 2.38, "over_the_lowest_form_eV": {"r²SCAN": 0.0}}, {"form": "B", "Hf": {"height_A": 0.64, "neighbours_A": {"Rh": [2.71, 2.72, 2.77, 2.78, 2.83, 2.86, 2.93, 2.97, 3.0, 3.03, 3.05, 3.11, 3.16, 3.21]}, "next_atom_beyond_those_A": 3.68, "Voronoi_volume_A3": 17.1, "from_the_nearest_Rh_site_A": 0.43, "Bader_charge_e": 1.86}, "emptiest_Rh_site_before_it_was_emptied": {"height_A": 1.77, "neighbours_A": {"Rh": [2.45, 2.6, 2.63, 2.63, 2.64, 2.64, 2.67, 2.67, 2.72, 2.72]}, "next_atom_beyond_those_A": 3.56, "Voronoi_volume_A3": 14.3}, "nearest_atom_to_that_site_now_A": 2.2, "Hf_to_that_A": 4.52, "over_the_lowest_form_eV": {"r²SCAN": 0.01}}, {"form": "C", "Hf": {"height_A": 0.08, "neighbours_A": {"Rh": [2.63, 2.63, 2.72, 2.76, 2.77, 2.94, 2.95, 3.07, 3.11]}, "next_atom_beyond_those_A": 3.34, "Voronoi_volume_A3": 18.5, "from_the_nearest_Rh_site_A": 0.72, "Bader_charge_e": 1.8}, "emptiest_Rh_site_before_it_was_emptied": {"height_A": 1.77, "neighbours_A": {"Rh": [2.45, 2.6, 2.63, 2.63, 2.64, 2.64, 2.67, 2.67, 2.72, 2.72]}, "next_atom_beyond_those_A": 3.56, "Voronoi_volume_A3": 14.3}, "nearest_atom_to_that_site_now_A": 1.74, "Hf_to_that_A": 1.74, "over_the_lowest_form_eV": {"r²SCAN": 0.11}}, {"form": "D", "Hf": {"height_A": 0.63, "neighbours_A": {"Rh": [2.71, 2.71, 2.73, 2.8, 2.83, 2.94, 2.95, 3.0, 3.0, 3.01, 3.07, 3.14, 3.2]}, "next_atom_beyond_those_A": 3.6, "Voronoi_volume_A3": 17.7, "from_the_nearest_Rh_site_A": 0.47, "Bader_charge_e": 1.85}, "emptiest_Rh_site_before_it_was_emptied": {"height_A": 0.58, "neighbours_A": {"Rh": [2.45, 2.59, 2.59, 2.6, 2.61, 2.7, 2.7, 2.72, 2.72]}, "next_atom_beyond_those_A": 3.22, "Voronoi_volume_A3": 14.4}, "nearest_atom_to_that_site_now_A": 2.26, "Hf_to_that_A": 2.41, "over_the_lowest_form_eV": {"r²SCAN": 0.11}}, {"form": "E", "Hf": {"height_A": 0.4, "neighbours_A": {"Rh": [2.42, 2.6, 2.69, 2.73, 2.75, 2.77, 2.79, 2.8, 2.91, 3.18, 3.18]}, "next_atom_beyond_those_A": 3.64, "Voronoi_volume_A3": 15.9, "from_the_nearest_Rh_site_A": 0.29, "Bader_charge_e": 1.73}, "emptiest_Rh_site_before_it_was_emptied": {"height_A": 0.58, "neighbours_A": {"Rh": [2.45, 2.59, 2.59, 2.6, 2.61, 2.7, 2.7, 2.72, 2.72]}, "next_atom_beyond_those_A": 3.22, "Voronoi_volume_A3": 14.4}, "nearest_atom_to_that_site_now_A": 1.98, "Hf_to_that_A": 4.76, "host_atoms_well_off_their_sites": 1, "over_the_lowest_form_eV": {"r²SCAN": 0.99}}, {"form": "F", "Hf": {"height_A": 0.4, "neighbours_A": {"Rh": [2.42, 2.61, 2.69, 2.73, 2.75, 2.77, 2.79, 2.81, 2.9, 3.17, 3.19]}, "next_atom_beyond_those_A": 3.64, "Voronoi_volume_A3": 15.9, "from_the_nearest_Rh_site_A": 0.28, "Bader_charge_e": 1.73}, "emptiest_Rh_site_before_it_was_emptied": {"height_A": 0.58, "neighbours_A": {"Rh": [2.45, 2.59, 2.59, 2.6, 2.61, 2.7, 2.7, 2.72, 2.72]}, "next_atom_beyond_those_A": 3.22, "Voronoi_volume_A3": 14.4}, "nearest_atom_to_that_site_now_A": 1.99, "Hf_to_that_A": 4.77, "host_atoms_well_off_their_sites": 1, "over_the_lowest_form_eV": {"r²SCAN": 0.99}}, {"form": "G", "Hf": {"height_A": 0.56, "neighbours_A": {"Rh": [2.47, 2.59, 2.6, 2.73, 2.74, 2.75, 2.84, 2.9, 2.97]}, "next_atom_beyond_those_A": 3.46, "Voronoi_volume_A3": 17.5, "from_the_nearest_Rh_site_A": 0.35, "Bader_charge_e": 1.73}, "emptiest_Rh_site_before_it_was_emptied": {"height_A": 0.99, "neighbours_A": {"Rh": [2.7, 2.7, 2.72, 2.72, 2.72, 2.72, 2.73, 2.73, 2.73, 2.77]}, "next_atom_beyond_those_A": 3.31, "Voronoi_volume_A3": 16.0}, "nearest_atom_to_that_site_now_A": 2.38, "Hf_to_that_A": 2.38, "over_the_lowest_form_eV": {"r²SCAN": 1.04}}, {"form": "H", "Hf": {"height_A": 0.37, "neighbours_A": {"Rh": [2.56, 2.61, 2.62, 2.64, 2.66, 2.69]}, "next_atom_beyond_those_A": 2.97, "Voronoi_volume_A3": 17.0, "from_the_nearest_Rh_site_A": 1.01, "Bader_charge_e": 1.74}, "emptiest_Rh_site_before_it_was_emptied": {"height_A": 1.77, "neighbours_A": {"Rh": [2.45, 2.6, 2.63, 2.63, 2.64, 2.64, 2.67, 2.67, 2.72, 2.72]}, "next_atom_beyond_those_A": 3.56, "Voronoi_volume_A3": 14.3}, "nearest_atom_to_that_site_now_A": 1.7, "Hf_to_that_A": 2.26, "host_atoms_well_off_their_sites": 3, "over_the_lowest_form_eV": {"r²SCAN": 1.43}}], "lowest_form_over_the_lowest_state_of_Hf_here_eV": {"r²SCAN": 1.24, "PBEsol": 1.35, "RPBE": 1.13}, "main_hops": [{"hop": 1, "between_forms": ["D", "G"], "atoms_that_move_A": [["Hf", 2.07]], "Hf_at_the_top": {"height_A": 0.56, "neighbours_A": {"Rh": [2.48, 2.56, 2.56, 2.71, 2.75, 2.83, 3.08]}, "next_atom_beyond_those_A": 3.17, "Voronoi_volume_A3": 18.4, "Bader_charge_e": 1.76}, "top_over_its_two_ends_eV": {"r²SCAN": [0.99, 0.07]}, "top_over_the_lowest_form_eV": {"r²SCAN": 1.11}}, {"hop": 2, "between_forms": ["E", "A"], "atoms_that_move_A": [["Hf", 2.12], ["Rh", 2.01]], "Hf_at_the_top": {"height_A": 0.01, "neighbours_A": {"Rh": [2.44, 2.58, 2.59, 2.74, 2.76, 2.82, 2.98, 3.01]}, "next_atom_beyond_those_A": 3.24, "Voronoi_volume_A3": 17.3, "Bader_charge_e": 1.78}, "top_over_its_two_ends_eV": {"r²SCAN": [0.21, 1.2]}, "top_over_the_lowest_form_eV": {"r²SCAN": 1.2}}, {"hop": 3, "between_forms": ["F", "G"], "atoms_that_move_A": [["Rh", 2.61], ["Rh", 0.89]], "Rh_at_the_top": {"height_A": 0.02, "neighbours_A": {"Rh": [2.43, 2.52, 2.62, 2.72, 2.79, 2.9, 2.99], "Hf": [2.63]}, "next_atom_beyond_those_A": 3.2, "Voronoi_volume_A3": 16.9, "Bader_charge_e": -0.2}, "top_over_its_two_ends_eV": {"r²SCAN": [0.28, 0.24]}, "top_over_the_lowest_form_eV": {"r²SCAN": 1.28}}, {"hop": 4, "between_forms": ["F", "C"], "atoms_that_move_A": [["Rh", 2.49], ["Rh", 2.39]], "Rh_at_the_top": {"height_A": 1.76, "neighbours_A": {"Rh": [2.48, 2.49, 2.56, 2.61, 2.73, 2.8, 2.98, 3.06], "Hf": [2.52]}, "next_atom_beyond_those_A": 3.16, "Voronoi_volume_A3": 15.2, "Bader_charge_e": -0.26}, "top_over_its_two_ends_eV": {"r²SCAN": [0.36, 1.24]}, "top_over_the_lowest_form_eV": {"r²SCAN": 1.35}}, {"hop": 5, "between_forms": ["H", "C"], "atoms_that_move_A": [["Rh", 1.67], ["Rh", 1.43], ["Rh", 1.31], ["Hf", 0.94]], "Hf_at_the_top": {"height_A": 0.3, "neighbours_A": {"Rh": [2.55, 2.59, 2.66, 2.67, 2.73, 2.73, 2.88, 3.12, 3.17]}, "next_atom_beyond_those_A": 3.23, "Voronoi_volume_A3": 17.1, "Bader_charge_e": 1.74}, "top_over_its_two_ends_eV": {"r²SCAN": [0.06, 1.39]}, "top_over_the_lowest_form_eV": {"r²SCAN": 1.49}}, {"hop": 6, "between_forms": ["H", "G"], "atoms_that_move_A": [["Rh", 1.74], ["Rh", 1.37], ["Rh", 1.24]], "Rh_at_the_top": {"height_A": 1.03, "neighbours_A": {"Rh": [2.48, 2.62, 2.71, 2.74, 2.8, 2.87, 3.08, 3.18], "Hf": [2.62]}, "next_atom_beyond_those_A": 3.22, "Voronoi_volume_A3": 17.2, "Bader_charge_e": -0.19}, "top_over_its_two_ends_eV": {"r²SCAN": [0.08, 0.48]}, "top_over_the_lowest_form_eV": {"r²SCAN": 1.52}}], "lowest_route_along_[001]": {"hops_in_a_repeat": 8, "repeat_A": {"[001]": 3.8, "[1-30]": 0.0}, "highest_hop": 4, "migration_barrier_eV": {"r²SCAN": 1.35, "PBEsol": 1.47, "RPBE": 1.27}}, "lowest_route_along_[1-30]": {"highest_hop": 6, "migration_barrier_eV": {"r²SCAN": 1.52, "PBEsol": 1.63, "RPBE": 1.42}}}, {"defect": "Hf as an interstitial, or on a site beside an interstitial Rh atom", "searched": {"PET-MAD": {"starts": 139, "forms": 44, "paths": 518}, "r²SCAN": {"forms": 11, "paths": 11, "further_tops_looked_at": 4}}, "forms": [{"form": "A", "Hf": {"height_A": 2.53, "neighbours_A": {"Rh": [2.75, 2.75, 2.75, 2.79, 2.79, 2.81, 2.81, 2.92, 2.94, 2.94, 3.01, 3.12, 3.13]}, "next_atom_beyond_those_A": 3.66, "Voronoi_volume_A3": 16.7, "from_the_nearest_Rh_site_A": 0.37, "Bader_charge_e": 1.85}, "Rh_atom_farthest_off_a_site": {"height_A": 1.17, "neighbours_A": {"Rh": [2.45, 2.49, 2.53, 2.57, 2.57, 2.72, 2.72, 2.74, 3.05], "Hf": [2.81]}, "next_atom_beyond_those_A": 3.31, "Voronoi_volume_A3": 14.4, "from_the_nearest_Rh_site_A": 1.51}, "Hf_to_that_A": 2.81, "host_atoms_well_off_their_sites": 4, "over_the_lowest_form_eV": {"r²SCAN": 0.0}}, {"form": "B", "Hf": {"height_A": 0.56, "neighbours_A": {"Rh": [2.63, 2.63, 2.64, 2.73, 2.89, 2.89, 2.94, 2.97, 2.97, 2.99, 3.07, 3.07, 3.15, 3.15, 3.32]}, "next_atom_beyond_those_A": 3.86, "Voronoi_volume_A3": 16.2, "from_the_nearest_Rh_site_A": 0.63, "Bader_charge_e": 1.83}, "Rh_atom_farthest_off_a_site": {"height_A": 0.24, "neighbours_A": {"Rh": [2.39, 2.53, 2.53, 2.56, 2.56, 2.56, 2.73, 2.73, 2.84], "Hf": [2.63]}, "next_atom_beyond_those_A": 3.43, "Voronoi_volume_A3": 13.4, "from_the_nearest_Rh_site_A": 1.5}, "Hf_to_that_A": 2.63, "host_atoms_well_off_their_sites": 2, "over_the_lowest_form_eV": {"r²SCAN": 0.44}}, {"form": "C", "Hf": {"height_A": 1.26, "neighbours_A": {"Rh": [2.51, 2.53, 2.57, 2.58, 2.67, 2.74, 2.82, 2.83, 2.86, 3.11]}, "next_atom_beyond_those_A": 3.42, "Voronoi_volume_A3": 15.3, "from_the_nearest_Rh_site_A": 1.46, "Bader_charge_e": 1.72}, "Rh_atom_farthest_off_a_site": {"height_A": 1.15, "neighbours_A": {"Rh": [2.47, 2.52, 2.52, 2.52, 2.59, 2.72, 2.78, 2.96, 3.01], "Hf": [2.74]}, "next_atom_beyond_those_A": 3.33, "Voronoi_volume_A3": 14.6, "from_the_nearest_Rh_site_A": 1.55}, "Hf_to_that_A": 2.74, "host_atoms_well_off_their_sites": 3, "over_the_lowest_form_eV": {"r²SCAN": 0.91}}, {"form": "D", "Hf": {"height_A": 1.72, "neighbours_A": {"Rh": [2.49, 2.61, 2.63, 2.64, 2.72, 2.72, 2.74, 2.75, 2.81, 2.89]}, "next_atom_beyond_those_A": 3.42, "Voronoi_volume_A3": 15.2, "from_the_nearest_Rh_site_A": 0.14, "Bader_charge_e": 1.74}, "Rh_atom_farthest_off_a_site": {"height_A": 1.19, "neighbours_A": {"Rh": [2.48, 2.49, 2.5, 2.52, 2.57, 2.66, 2.75, 2.76, 2.89, 2.99]}, "next_atom_beyond_those_A": 3.35, "Voronoi_volume_A3": 14.4, "from_the_nearest_Rh_site_A": 1.58}, "Hf_to_that_A": 5.37, "host_atoms_well_off_their_sites": 4, "over_the_lowest_form_eV": {"r²SCAN": 0.97}}, {"form": "E", "Hf": {"height_A": 1.23, "neighbours_A": {"Rh": [2.49, 2.51, 2.56, 2.72, 2.72, 2.8, 2.92, 2.92, 3.05, 3.05, 3.1, 3.13]}, "next_atom_beyond_those_A": 3.76, "Voronoi_volume_A3": 15.8, "from_the_nearest_Rh_site_A": 1.51, "Bader_charge_e": 1.75}, "host_atoms_well_off_their_sites": 5, "over_the_lowest_form_eV": {"r²SCAN": 1.19}}], "lowest_form_over_the_lowest_state_of_Hf_here_eV": {"r²SCAN": 0.84, "PBEsol": 0.94, "RPBE": 0.78}, "main_hops": [{"hop": 1, "between_forms": ["C", "D"], "atoms_that_move_A": [["Rh", 1.51], ["Hf", 1.34], ["Rh", 1.19], ["Rh", 1.16], ["Rh", 1.04]], "Hf_at_the_top": {"height_A": 1.66, "neighbours_A": {"Rh": [2.47, 2.51, 2.61, 2.64, 2.67, 2.7, 2.81, 2.88, 3.05]}, "next_atom_beyond_those_A": 3.17, "Voronoi_volume_A3": 15.6, "Bader_charge_e": 1.72}, "top_over_its_two_ends_eV": {"r²SCAN": [0.24, 0.18]}, "top_over_the_lowest_form_eV": {"r²SCAN": 1.15}}, {"hop": 2, "between_forms": ["one that isn't listed", "D"], "atoms_that_move_A": [["Rh", 1.53], ["Rh", 1.53], ["Rh", 1.41], ["Rh", 1.29], ["Rh", 1.19], ["Rh", 1.1], ["Rh", 1.09]], "Rh_at_the_top": {"height_A": 1.18, "neighbours_A": {"Rh": [2.53, 2.61, 2.62, 2.62, 2.68, 2.7, 2.7, 2.71, 2.74, 2.78, 2.82]}, "next_atom_beyond_those_A": 3.57, "Voronoi_volume_A3": 14.4, "Bader_charge_e": -0.01}, "top_over_the_lowest_form_eV": {"r²SCAN": 1.19}}, {"hop": 3, "between_forms": ["C", "E"], "atoms_that_move_A": [["Rh", 1.19], ["Rh", 1.09]], "Rh_at_the_top": {"height_A": 1.33, "neighbours_A": {"Rh": [2.43, 2.45, 2.54, 2.57, 2.65, 2.67, 2.74, 2.85]}, "next_atom_beyond_those_A": 3.1, "Voronoi_volume_A3": 15.0, "Bader_charge_e": -0.08}, "top": "Its higher end, as no barrier was found between the two.", "top_over_its_two_ends_eV": {"r²SCAN": [0.28, 0.0]}, "top_over_the_lowest_form_eV": {"r²SCAN": 1.19}}, {"hop": 4, "between_forms": ["C", "E"], "atoms_that_move_A": [["Rh", 1.23], ["Rh", 1.1]], "Rh_at_the_top": {"height_A": 1.32, "neighbours_A": {"Rh": [2.43, 2.45, 2.54, 2.57, 2.65, 2.66, 2.74, 2.85]}, "next_atom_beyond_those_A": 3.13, "Voronoi_volume_A3": 15.0, "Bader_charge_e": -0.08}, "top": "Its higher end, as no barrier was found between the two.", "top_over_its_two_ends_eV": {"r²SCAN": [0.28, 0.0]}, "top_over_the_lowest_form_eV": {"r²SCAN": 1.19}}, {"hop": 5, "between_forms": ["B", "C"], "atoms_that_move_A": [["Rh", 2.32], ["Hf", 2.18], ["Rh", 1.56], ["Rh", 1.32], ["Rh", 1.26], ["Rh", 1.15]], "Hf_at_the_top": {"height_A": 0.45, "neighbours_A": {"Rh": [2.45, 2.54, 2.54, 2.55, 2.55, 2.56, 2.66, 2.95, 3.0, 3.01, 3.06]}, "next_atom_beyond_those_A": 3.83, "Voronoi_volume_A3": 14.2, "Bader_charge_e": 1.66}, "top_over_its_two_ends_eV": {"r²SCAN": [1.16, 0.69]}, "top_over_the_lowest_form_eV": {"r²SCAN": 1.6}}], "lowest_route_along_[001]": {"hops_in_a_repeat": 8, "repeat_A": {"[001]": 3.8, "[1-30]": 0.0}, "highest_hop": 4, "migration_barrier_eV": {"r²SCAN": 1.19, "PBEsol": 1.23, "RPBE": 1.1}}, "lowest_route_along_[1-30]": {"hops_in_a_repeat": 10, "repeat_A": {"[001]": 0.0, "[1-30]": 6.01}, "highest_hop": 5, "migration_barrier_eV": {"r²SCAN": 1.6, "PBEsol": 1.73, "RPBE": 1.53}}}], "result": {"in the perfect crystal": {"carried_in_r²SCAN_by": "Hf in place of Rh, with one Rh vacancy", "activation_energy_eV": {"r²SCAN": 3.54, "PBEsol": 3.87, "RPBE": 3.28}}, "along [001]": {"carried_in_r²SCAN_by": "Hf as an interstitial, or on a site beside an interstitial Rh atom", "activation_energy_eV": {"r²SCAN": 2.03, "PBEsol": 2.17, "RPBE": 1.88}}, "along [1-30]": {"carried_in_r²SCAN_by": "Hf as an interstitial, or on a site beside an interstitial Rh atom", "activation_energy_eV": {"r²SCAN": 2.44, "PBEsol": 2.67, "RPBE": 2.31}}, "segregation_energy_eV_negative_if_bound": {"r²SCAN": -0.65, "PBEsol": -0.83, "RPBE": -0.65}, "easiest_top_over_the_lowest_state_in_the_perfect_crystal_eV": {"r²SCAN": 1.38, "PBEsol": 1.35, "RPBE": 1.23}, "easiest_direction_less_the_perfect_crystal_eV": {"r²SCAN": -1.51, "PBEsol": -1.69, "RPBE": -1.4}, "agreement": "The methods agree on the sign. In r²SCAN, PBEsol and RPBE the activation energy is lower along the boundary. They span 0.29 eV, or 17% of the largest.", "with_the_segregation_energy_counted": {"about": "That difference plus the segregation energy is the change in the activation energy of the flux of Hf, while it's dilute and in equilibrium with the perfect crystal. A strongly bound one soon fills its sites, and then gains less.", "easiest_direction_less_the_perfect_crystal_eV": {"r²SCAN": -2.16, "PBEsol": -2.52, "RPBE": -2.05}, "agreement": "The methods agree on the sign. In r²SCAN, PBEsol and RPBE that flux has a lower activation energy along the boundary. They span 0.47 eV, or 19% of the largest."}, "second_code": "On the same structures and the relaxations' k-points, r²SCAN gives the easiest route a migration barrier of 1.20 eV in our DFT code and 1.18 eV in VASP, 2% apart.", "log10_rates": {"about": "The common logarithm of (kT/h) exp(−E/kT), per second, with that activation energy as E. The prefactor is assumed, and entropies and correlation are left out, so it may be off by a few powers of ten.", "at_100_C": {"easiest direction": {"r²SCAN": -14.5, "PBEsol": -16.4, "RPBE": -12.5, "spread": 3.9}, "perfect crystal": {"r²SCAN": -34.9, "PBEsol": -39.4, "RPBE": -31.4, "spread": 8.0}}, "at_400_C": {"easiest direction": {"r²SCAN": -2.1, "PBEsol": -3.1, "RPBE": -0.9, "spread": 2.2}, "perfect crystal": {"r²SCAN": -13.4, "PBEsol": -15.8, "RPBE": -11.4, "spread": 4.4}}}}, "structures": {"of": "Hf as an interstitial, or on a site beside an interstitial Rh atom, at the boundary, relaxed in r²SCAN", "cell_A": [[7.6012, 6.0093, 0.0], [-7.6012, 6.0093, 0.0], [0.0, 0.0, 23.541]], "boundary_at_z_A": 11.77, "symbols": "Rh Rh Rh Rh Rh Rh Rh Rh Rh Rh Rh Rh Rh Rh Rh Rh Rh Rh Rh Rh Rh Rh Rh Rh Rh Rh Rh Rh Rh Rh Rh Rh Rh Rh Rh Rh Rh Rh Rh Rh Rh Rh Rh Rh Rh Rh Rh Rh Rh Rh Rh Rh Rh Rh Rh Rh Rh Rh Rh Rh Rh Rh Rh Rh Rh Rh Rh Rh Rh Rh Rh Rh Rh Rh Rh Rh Rh Rh Rh Rh Rh Rh Rh Rh Rh Rh Rh Rh Rh Rh Rh Rh Rh Rh Rh Rh Rh Rh Rh Rh Rh Rh Rh Rh Rh Rh Rh Rh Rh Rh Rh Rh Rh Rh Rh Rh Rh Rh Rh Rh Rh Rh Rh Rh Rh Rh Rh Rh Rh Rh Rh Rh Rh Rh Rh Rh Rh Rh Rh Rh Rh Rh Rh Rh Rh Rh Rh Rh Rh Rh Rh Rh Hf", "lowest_form_A": [[-1.9, 8.8, 0.58], [-3.8, 6.89, 0.99], [-1.9, 11.11, 1.77], [-1.9, 8.11, 21.77], [-3.8, 9.9, 22.55], [-1.9, 11.8, 22.96], [1.9, 2.79, 0.58], [0.0, 0.88, 0.99], [1.9, 5.11, 1.77], [1.9, 2.1, 21.77], [0.0, 3.89, 22.55], [1.9, 5.79, 22.96], [1.9, 8.8, 0.58], [0.0, 6.89, 0.99], [1.9, 11.11, 1.77], [1.9, 8.11, 21.77], [0.0, 9.9, 22.55], [1.9, 11.8, 22.96], [5.7, 8.8, 0.58], [3.8, 6.89, 0.99], [5.7, 11.11, 1.77], [5.7, 8.11, 21.77], [3.8, 9.9, 22.55], [5.7, 11.8, 22.96], [-3.8, 9.31, 2.26], [-1.9, 7.51, 2.84], [-3.81, 11.71, 3.46], [-1.9, 9.91, 4.08], [-3.79, 8.1, 4.67], [-1.9, 6.31, 5.26], [-3.81, 10.51, 5.84], [-1.9, 8.7, 6.5], [-3.77, 6.91, 7.11], [-1.9, 11.08, 7.62], [-3.84, 9.33, 8.17], [-3.83, 11.81, 9.33], [-0.53, 9.74, 10.6], [-3.27, 9.74, 10.6], [-1.9, 5.84, 11.27], [-1.91, 9.23, 12.56], [-3.79, 11.14, 12.87], [-1.9, 6.87, 13.58], [-3.85, 8.72, 14.14], [-1.9, 10.52, 14.75], [-3.81, 6.3, 15.29], [-1.9, 8.12, 15.93], [-3.81, 9.91, 16.52], [-1.9, 11.71, 17.1], [-3.81, 7.5, 17.68], [-1.9, 9.31, 18.31], [-3.8, 11.12, 18.9], [-1.9, 6.89, 19.44], [-3.8, 8.7, 20.08], [-1.9, 10.52, 20.7], [-3.8, 6.3, 21.28], [0.0, 3.3, 2.24], [1.91, 1.5, 2.84], [-0.0, 5.7, 3.47], [1.9, 3.88, 4.09], [0.01, 2.1, 4.64], [1.9, 0.3, 5.22], [-0.02, 4.5, 5.86], [1.89, 2.68, 6.47], [0.02, 0.9, 7.0], [1.84, 5.13, 7.6], [0.0, 3.26, 8.23], [1.97, 1.46, 8.92], [-0.0, 5.67, 9.5], [1.84, 3.83, 9.95], [-0.0, 2.06, 10.76], [1.75, 0.04, 11.2], [1.88, 3.25, 12.36], [0.03, 5.07, 12.86], [1.88, 0.9, 13.54], [-0.0, 2.69, 14.06], [1.9, 4.5, 14.69], [-0.01, 0.3, 15.3], [1.88, 2.1, 15.92], [-0.01, 3.9, 16.48], [1.91, 5.69, 17.08], [-0.01, 1.5, 17.69], [1.9, 3.3, 18.3], [-0.0, 5.1, 18.87], [1.9, 0.88, 19.45], [-0.0, 2.69, 20.08], [1.9, 4.5, 20.7], [0.0, 0.3, 21.29], [-0.0, 9.31, 2.26], [1.9, 7.51, 2.83], [0.01, 11.71, 3.46], [1.9, 9.89, 4.09], [-0.01, 8.1, 4.68], [1.9, 6.31, 5.22], [0.0, 10.51, 5.84], [1.9, 8.69, 6.47], [-0.04, 6.91, 7.11], [1.95, 11.14, 7.6], [0.03, 9.33, 8.17], [1.83, 7.47, 8.92], [0.03, 11.81, 9.33], [1.96, 9.84, 9.95], [0.0, 7.49, 11.71], [2.04, 6.06, 11.2], [1.91, 9.26, 12.36], [-0.02, 11.14, 12.87], [1.92, 6.91, 13.54], [0.04, 8.72, 14.13], [1.89, 10.51, 14.68], [0.0, 6.3, 15.29], [1.92, 8.11, 15.92], [0.0, 9.91, 16.52], [1.89, 11.7, 17.08], [0.0, 7.5, 17.68], [1.9, 9.31, 18.3], [-0.0, 11.11, 18.9], [1.9, 6.89, 19.45], [-0.0, 8.7, 20.08], [1.9, 10.52, 20.7], [-0.0, 6.3, 21.28], [3.8, 9.31, 2.24], [5.7, 7.51, 2.84], [3.8, 11.7, 3.47], [5.7, 9.9, 4.09], [3.79, 8.11, 4.64], [5.7, 6.32, 5.24], [3.82, 10.51, 5.86], [5.7, 8.69, 6.45], [3.78, 6.9, 7.0], [5.7, 11.14, 7.68], [3.79, 9.27, 8.23], [5.7, 7.45, 8.84], [3.8, 11.68, 9.5], [5.7, 9.79, 9.91], [3.8, 8.07, 10.76], [5.7, 6.02, 11.12], [5.7, 9.21, 12.34], [3.76, 11.08, 12.86], [5.7, 6.91, 13.51], [3.8, 8.7, 14.06], [5.7, 10.49, 14.65], [3.8, 6.31, 15.3], [5.7, 8.1, 15.89], [3.8, 9.91, 16.48], [5.7, 11.7, 17.06], [3.8, 7.51, 17.69], [5.7, 9.31, 18.29], [3.8, 11.1, 18.87], [5.7, 6.9, 19.46], [3.8, 8.7, 20.08], [5.7, 10.52, 20.7], [3.8, 6.31, 21.3], [-3.81, 7.49, 11.71], [-1.9, 7.7, 9.24]], "top_of_the_easiest_route_A": [[-1.9, 8.8, 0.58], [-3.8, 6.89, 0.99], [-1.9, 11.11, 1.77], [-1.9, 8.11, 21.77], [-3.8, 9.9, 22.55], [-1.9, 11.8, 22.96], [1.9, 2.79, 0.58], [0.0, 0.88, 0.99], [1.9, 5.11, 1.77], [1.9, 2.1, 21.77], [0.0, 3.89, 22.55], [1.9, 5.79, 22.96], [1.9, 8.8, 0.58], [0.0, 6.89, 0.99], [1.9, 11.11, 1.77], [1.9, 8.11, 21.77], [0.0, 9.9, 22.55], [1.9, 11.8, 22.96], [5.7, 8.8, 0.58], [3.8, 6.89, 0.99], [5.7, 11.11, 1.77], [5.7, 8.11, 21.77], [3.8, 9.9, 22.55], [5.7, 11.8, 22.96], [-3.8, 9.31, 2.26], [-1.9, 7.51, 2.84], [-3.8, 11.72, 3.46], [-1.9, 9.9, 4.09], [-3.8, 8.1, 4.67], [-1.92, 6.31, 5.24], [-3.8, 10.55, 5.81], [-1.89, 8.69, 6.46], [-3.81, 6.92, 7.11], [-1.89, 11.09, 7.64], [-3.81, 9.31, 8.07], [-1.98, 7.64, 9.09], [-0.7, 9.65, 10.44], [-3.81, 7.45, 11.79], [-1.89, 5.9, 11.22], [-1.95, 9.25, 12.49], [-3.81, 11.11, 12.92], [-1.88, 6.88, 13.57], [-3.81, 8.7, 14.18], [-1.9, 10.51, 14.73], [-3.8, 6.3, 15.3], [-1.88, 8.1, 15.93], [-3.8, 9.91, 16.53], [-1.9, 11.7, 17.1], [-3.8, 7.5, 17.68], [-1.9, 9.31, 18.31], [-3.8, 11.11, 18.9], [-1.9, 6.89, 19.45], [-3.8, 8.7, 20.08], [-1.9, 10.51, 20.71], [-3.8, 6.3, 21.28], [-0.0, 3.3, 2.25], [1.9, 1.5, 2.84], [-0.01, 5.7, 3.46], [1.9, 3.89, 4.09], [0.01, 2.1, 4.65], [1.91, 0.3, 5.24], [-0.01, 4.52, 5.84], [1.88, 2.69, 6.46], [0.01, 0.9, 7.05], [1.88, 5.08, 7.64], [-0.01, 3.27, 8.13], [1.98, 1.64, 9.1], [-0.06, 5.83, 9.41], [0.67, 3.63, 10.45], [-0.05, 1.5, 11.68], [1.88, -0.11, 11.22], [1.94, 3.24, 12.49], [0.02, 5.06, 12.83], [1.87, 0.87, 13.57], [-0.05, 2.7, 14.12], [1.9, 4.5, 14.73], [-0.02, 0.28, 15.29], [1.87, 2.1, 15.93], [-0.01, 3.9, 16.51], [1.9, 5.69, 17.1], [-0.01, 1.49, 17.69], [1.9, 3.3, 18.31], [0.0, 5.1, 18.89], [1.9, 0.88, 19.45], [-0.0, 2.69, 20.08], [1.9, 4.5, 20.71], [0.0, 0.3, 21.29], [0.0, 9.32, 2.25], [1.9, 7.51, 2.84], [0.01, 11.71, 3.46], [1.9, 9.9, 4.08], [-0.01, 8.11, 4.65], [1.89, 6.32, 5.24], [0.0, 10.53, 5.84], [1.91, 8.71, 6.46], [-0.02, 6.9, 7.05], [1.91, 11.15, 7.64], [0.0, 9.28, 8.13], [1.85, 7.46, 8.88], [0.05, 11.84, 9.41], [1.91, 9.78, 9.91], [0.04, 7.51, 11.67], [2.0, 5.84, 11.1], [1.93, 9.26, 12.35], [-0.03, 11.06, 12.82], [1.92, 6.9, 13.46], [0.04, 8.7, 14.12], [1.89, 10.5, 14.69], [0.02, 6.29, 15.29], [1.91, 8.09, 15.89], [0.0, 9.9, 16.51], [1.89, 11.7, 17.08], [0.01, 7.5, 17.69], [1.9, 9.3, 18.3], [-0.0, 11.11, 18.89], [1.9, 6.89, 19.46], [0.0, 8.7, 20.08], [1.9, 10.51, 20.7], [-0.0, 6.3, 21.29], [3.8, 9.32, 2.24], [5.7, 7.51, 2.84], [3.8, 11.71, 3.47], [5.7, 9.9, 4.08], [3.8, 8.12, 4.64], [5.71, 6.32, 5.24], [3.8, 10.52, 5.86], [5.69, 8.71, 6.46], [3.8, 6.92, 6.98], [5.68, 11.15, 7.64], [3.8, 9.27, 8.24], [5.74, 7.46, 8.88], [3.8, 11.68, 9.48], [5.68, 9.78, 9.91], [3.8, 8.02, 10.79], [5.59, 5.85, 11.11], [5.66, 9.26, 12.35], [3.8, 11.05, 12.92], [5.68, 6.9, 13.46], [3.8, 8.69, 14.07], [5.71, 10.5, 14.69], [3.8, 6.31, 15.31], [5.69, 8.09, 15.89], [3.8, 9.9, 16.49], [5.71, 11.7, 17.08], [3.8, 7.5, 17.68], [5.7, 9.3, 18.3], [3.8, 11.1, 18.87], [5.7, 6.89, 19.46], [3.8, 8.7, 20.07], [5.7, 10.51, 20.7], [3.8, 6.31, 21.3], [-3.81, 11.86, 9.3], [-3.8, 9.62, 10.54]]}, "notes_on_the_results": {"doubts": ["For Hf as an interstitial, or on a site beside an interstitial Rh atom, at the boundary: its highest hop along [1-30] moves 6 atoms at once, by 9.8 Å in all, in a cell only 9.7 Å wide, so its barrier may depend on that width."]}, "run_times": ["search for forms and paths on the learned potential PET-MAD, 28 runs (107 to 153 atoms): 2 to 3,652 s each on 8 vCPUs (AMD EPYC, AMD EPYC 9755, Intel Xeon).", "search for forms and paths on the learned potential PET-MAD, 3 runs (151 to 153 atoms): 114 to 2,513 s each on 16 vCPUs (AMD EPYC, AMD EPYC 9755, Intel Xeon).", "force constants on the learned potential PET-MAD, from which DFT's optimiser starts, 21 runs (151 to 153 atoms): 42 to 324 s each on 8 vCPUs (AMD EPYC, AMD EPYC 9755, Intel Xeon).", "r²SCAN relaxations of forms, paths and saddles in our DFT code, 28 runs (151 to 153 atoms): 14 to 173 s each on one H100.", "r²SCAN single point, with a search for lower electronic states, in our DFT code, 31 runs (107 to 153 atoms): 35 to 92 s each on one H100.", "PBEsol stresses of the perfect crystal, for its lattice, in our DFT code (1 atoms): 6 s on 16 vCPUs (AMD EPYC).", "PBEsol single point, with a search for lower electronic states, in our DFT code, 10 runs (151 to 153 atoms): 24 to 36 s each on one H100.", "RPBE stresses of the perfect crystal, for its lattice, in our DFT code (1 atoms): 5 s on 16 vCPUs (AMD EPYC).", "RPBE single point, with a search for lower electronic states, in our DFT code, 10 runs (151 to 153 atoms): 26 to 43 s each on one H100.", "r²SCAN single point, with a search for lower electronic states, in our DFT code, 2 runs (108 to 152 atoms): 39 to 40 s each on one H200.", "PBEsol single point, with a search for lower electronic states, in our DFT code (152 atoms): 24 s on one H200.", "RPBE single point, with a search for lower electronic states, in our DFT code (152 atoms): 23 s on one H200.", "r²SCAN relaxations of forms, paths and saddles in our DFT code, 6 runs (107 to 108 atoms): 142 to 516 s each on 8 vCPUs (AMD EPYC, AMD EPYC 9755, Intel Xeon).", "PBEsol single point, with a search for lower electronic states, in our DFT code, 5 runs (107 to 108 atoms): 139 to 433 s each on 8 vCPUs (AMD EPYC, AMD EPYC 9755).", "RPBE single point, with a search for lower electronic states, in our DFT code, 5 runs (107 to 108 atoms): 259 to 417 s each on 8 vCPUs (AMD EPYC, AMD EPYC 9755)."]}